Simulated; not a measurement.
{"formula": "Ba5(O2)(PO4)3", "space_group": "P6_3/m", "property": "orbital make-up of the electronic states", "method": {"name": "r²SCAN, with Löwdin's projections of the states", "program": "our DFT code", "known_error": "In our tests on 61 crystals, our DFT code and VASP agreed within 0.05 eV on a centre and 1 point on a share nine times in ten, but another choice of orbitals often changes a share by 10 to 60% of itself, and typically moves a centre by 0.1 eV, or by 0.3 for an early metal's d and 0.7 for a metal's p."}, "notes": ["Our DFT code projects the states on free atoms' orbitals, made orthogonal by Löwdin's method, and our own script averages over energy, so counts and shares are approximate.", "A shell's centre is the mean energy of the middle 80% of its filled states, over all its element's atoms, and its marks are the means around their 10% and 90% points. Its count includes its share of the bonds, so a formally empty shell has one too.", "What a shell has below the lowest energy that is counted, as in the 2s bands of N, O and F, is left out, so its count can be short.", "Energies are from the valence-band top, and states are counted down to −12 eV, or −17 for Ba 5p. A shell may have gaps between its marks, so its centre is a mean and needn't be a level. Weight in a distant band can pull a mark far out, and the centre too.", "The shares of the highest filled and the lowest empty state are means over any states that are degenerate with them. Those within 0.3 eV can differ, since a flatter band nearby can outweigh that state.", "The rest of the states lies in shells that aren't named, such as most elements' outer s, or in no orbital, as between the atoms. Most metals' empty p shells aren't projected on, so their neighbours' counts and shares take in part of that weight.", "The empty d shell of Ba is projected on for the shares, and not for the counts.", "The d shell of Ba is wide enough to take in part of the neighbours' states, so its weight in the filled states can be too high.", "These states are calculated without spin–orbit coupling, which would split Ba 5p.", "The remaining notes are on the crystal's structure and ground state.", "Where the moments lie on non-metals, the gap in r²SCAN can be far narrower than a hybrid functional's.", "r²SCAN can choose the wrong magnetic order, or give one to a crystal that really has none."], "caution": "The crystal's structure or ground state is in some doubt; see the notes after the results.", "structure": {"cell": {"a": 10.199, "c": 7.75}, "sites": [["Ba", "4f", "1/3", "2/3", -0.0002], ["Ba", "6h", 0.0176, 0.2584, 0.25], ["P", "6h", 0.4038, 0.3697, 0.25], ["O", "4e", 0, 0, 0.085], ["O", "6h", 0.139, 0.66, 0.25], ["O", "6h", 0.5388, 0.1179, 0.25], ["O", "12i", 0.0827, 0.3503, 0.588]], "relaxed_in": "r²SCAN", "starting_structure": "a guess, made by putting other elements into another crystal's structure, and relaxing or resizing it with learned potentials"}, "values": {"filled_shells": {"Ba 5p": {"electrons_per_atom": 5.9, "centre_eV": -11.28, "lower_mark_eV": -11.6, "upper_mark_eV": -9.9}, "P 3p": {"electrons_per_atom": 1.1, "centre_eV": -5.5, "lower_mark_eV": -6.0, "upper_mark_eV": -4.2}, "O 2p": {"electrons_per_atom": 5.0, "centre_eV": -3.38, "lower_mark_eV": -6.6, "upper_mark_eV": -1.3}}, "shares_within_0.3_eV_of_the_valence_band_top_percent": {"O 2p": 93, "Ba 5d": 4, "the rest": 2}, "shares_within_0.3_eV_of_the_conduction_band_bottom_percent": {"O 2p": 91, "Ba 5d": 6, "the rest": 3}, "shares_of_the_highest_filled_state_percent": {"O 2p": 94, "Ba 5d": 4, "the rest": 2}, "shares_of_the_lowest_empty_state_percent": {"O 2p": 90, "Ba 5d": 6, "the rest": 3}}, "ground_state": {"method": "r²SCAN", "program": "our DFT code", "energy_above_hull_meV_per_atom": 0, "magnetic_order": "antiferromagnetic"}, "notes_on_the_results": {"notes": ["The highest energy at which Ba 5p holds most of the states is −10.88 eV, and the next band begins 2.80 eV above that.", "The remaining notes are on the crystal's structure and ground state.", "A distortion to a lower symmetry strains the crystal by up to 0.3% and shifts atoms by up to 0.06 Å, which is averaged out in the structure that is given."]}, "run_times": {"this_property": ["Our DFT code, r²SCAN single point with density of states, 2 runs (88 atoms, 36 k-points, 168-point k-mesh for the density of states, spin-polarised): 38 to 43 min each on 16 vCPUs (AMD EPYC).", "Of these, the runs added for the analysis of the shells (methods run: r²SCAN) used 11 vCPU-hours.", "Of these, the runs added for the analysis of the band edges (methods run: r²SCAN) used 10 vCPU-hours.", "A calculation may also rest on runs that weren't added for it."]}}